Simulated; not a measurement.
{"title": "Ordered monolayers of R–SiMe₂(NMe₂) (R = butyl) on hydroxylated α-Al₂O₃(1-102), with 4.1 terminal OH and 4.1 bridging OH per nm²", "method": "Plane-wave PAW DFT in VASP 6.6.1, at 0 K with no vibrations. rev-vdW-DF2 relaxed the structures, and r²SCAN+rVV10, optB88-vdW and BEEF-vdW are single points on those. The three vdW-DFs use VASP's recommended PAW datasets at 500 eV, and r²SCAN+rVV10 harder ones at 600 eV. The single points have real-space projectors, a dipole correction and on a metal a finer mesh of k-points than the relaxations. Smearing is Gaussian, of 0.15 eV on a metal and otherwise 0.03, and energies are extrapolated to none. At each density, rigid molecules with extended chains were packed from random starts, the learned potential PET-MAD-S with D3 relaxed and varied the best of those, and DFT relaxed the lowest few. The free molecule is the lowest of up to four conformers, with its chain extended.", "known_errors": "This kind of calculation missed our marks against measured monolayers, each of which was compared at its measured density, or else at the one with the lowest energy per molecule. For 33 layers the change of work function was off by 0.5 to 0.6 eV (69 to 87%, by the functional), mostly too negative, which is about as poor as guessing one value. Only 8 of those were measured from a clean face, and there rev-vdW-DF2 was off by 0.4 eV (56%). The tilts of 22 were off by 23° (109%), mostly too large. The thicknesses of 13 were off by 18%, and the densities of 18 by 19%, both mostly too small. The energies are unchecked. A second, harder search of 55 random layers found a packing over 0.1 eV lower for 3 of them, by up to 0.3 eV (16%). It moved their changes of work function, which depend strongly on the packing, by about 0.14 eV (12%) on average, and by up to 1.6 eV. Finer k-points moved 16 layers' energies by at most 0.02 eV (0.3% on average). The layer is a perfect crystal with at most three molecules in its cell, on a flat face. So small a cell can space the heads unevenly, which overstates a layer's crowding. A real layer has disordered chains, domains and pinholes, and may rebuild the face, as thiolates do on Cu, Ag and Au by binding adatoms. The search started from the stated form of the head, with acidic protons free to move, so another form may be lower. No barrier to forming the layer, or to its falling apart, was calculated. The energies leave out the entropy that a gas loses on binding, and any solvent, so they don't by themselves say which density forms. ", "face": {"name": "hydroxylated α-Al₂O₃(1-102), with 4.1 terminal OH and 4.1 bridging OH per nm²", "made": "The slab was cut from the bulk crystal, with 3 layers of five planes, of which the lowest is held. Water was split on it, at places that were sought with the learned potential PET-MAD and ranked in r²SCAN+rVV10. Its back has the same ending, which is held too. It keeps the lattice constants of r²SCAN+rVV10, and was relaxed again in each layer's own cell.", "known_error": "The values are for the face as it was prepared, unless a doubt says otherwise."}, "molecule": {"formula": "C₈H₂₁NSi", "smiles": "CN(C)[Si](C)(C)CCCC", "R": "butyl"}, "equation": "O–H* + R–SiMe₂(NMe₂) → O–SiMe₂R* + HNMe₂", "notation": "* marks what is on the face, and a negative energy is downhill from the clean face and the gas. A tilt is from the face's normal, and the thickness runs from the clean face's highest atom to each molecule's highest, both other than H, and is averaged over the cell's molecules. The change of work function is that of the vacuum level over the face, against that under the slab. It leaves out band bending.", "layers": [{"molecules_per_nm²": 2.74, "area_per_molecule_Å²": 36.5, "molecules_in_the_cell": 2, "k_points": "2×3", "energy_of_the_equation_per_molecule_eV": {"rev-vdW-DF2": -1.07, "r²SCAN+rVV10": -1.16, "optB88-vdW": -1.31, "BEEF-vdW": -1.01}, "energy_per_area_in_rev-vdW-DF2_eV_per_nm²": -2.9, "change_of_work_function_eV": {"rev-vdW-DF2": 0.22, "r²SCAN+rVV10": 0.23, "optB88-vdW": 0.22, "BEEF-vdW": 0.23}, "tilt_of_each_tail_degrees": [37, 23], "thickness_Å": 5.9, "gauche_bonds_within_the_cell's_tails": 0, "each_molecule's_bonds_to_the_face_Å": ["Si–O 1.66", "Si–O 1.66"], "packings_relaxed_with_the_potential": 80, "DFT's_other_packings_above_it_eV_per_molecule": [0.0, 0.13]}, {"molecules_per_nm²": 2.05, "area_per_molecule_Å²": 48.7, "molecules_in_the_cell": 1, "k_points": "3×3", "energy_of_the_equation_per_molecule_eV": {"rev-vdW-DF2": -1.21, "r²SCAN+rVV10": -1.31, "optB88-vdW": -1.46, "BEEF-vdW": -1.18}, "energy_per_area_in_rev-vdW-DF2_eV_per_nm²": -2.5, "change_of_work_function_eV": {"rev-vdW-DF2": 0.2, "r²SCAN+rVV10": 0.21, "optB88-vdW": 0.2, "BEEF-vdW": 0.2}, "tilt_of_each_tail_degrees": [70], "thickness_Å": 4.0, "gauche_bonds_within_the_cell's_tails": 0, "each_molecule's_bonds_to_the_face_Å": ["Si–O 1.66"], "packings_relaxed_with_the_potential": 80, "DFT's_other_packings_above_it_eV_per_molecule": [0.02, 0.11]}], "between_the_densities": {"molecules_per_nm²_with_the_lowest_energy_per_molecule": {"rev-vdW-DF2": 2.05, "r²SCAN+rVV10": 2.05, "optB88-vdW": 2.05, "BEEF-vdW": 2.05}, "one_density_is_within_0.05_eV_of_the_lowest_in_every_method": true, "energy_of_each_added_molecule_eV": {"from 2.05 to 2.74 per nm²": {"rev-vdW-DF2": -0.7, "r²SCAN+rVV10": -0.7, "optB88-vdW": -0.9, "BEEF-vdW": -0.5}}, "note": "An added molecule's energy is a small difference between two layers, which magnifies their errors several times."}, "structure_of_one_layer": {"molecules_per_nm²": 2.74, "cell_Å": [[-5.94, 9.018, 0.0], [-6.614, -2.254, 0.0], [0.0, 0.0, 42.0]], "atoms_Å": ["O -5.80 2.26 1.74 held", "H -5.67 2.85 1.00 held", "O -8.39 2.91 3.03 held", "H -8.78 3.56 2.36 held", "O -6.43 4.76 3.12 held", "Al -6.50 2.91 3.25 held", "Al -5.60 -0.57 3.58 held", "O -6.41 1.12 4.07 held", "O -4.73 3.15 4.11 held", "Al -7.93 0.29 4.81 held", "Al -4.60 1.47 4.88 held", "O -2.81 1.32 5.22 held", "O -4.79 -0.46 5.23 held", "O -9.08 6.66 6.56", "O -7.06 8.48 6.58", "Al -10.58 5.43 6.92", "Al -5.51 -0.20 6.95", "O -2.95 2.60 7.65", "O -7.89 2.34 7.66", "Al -9.52 7.40 8.36", "Al -4.44 1.77 8.39", "O -9.72 5.48 8.73", "O -5.95 0.54 8.75", "O -8.47 0.89 10.08", "O -5.60 8.12 10.09", "Al -10.42 5.73 10.42", "Al -7.09 6.90 10.50", "O -10.29 4.05 11.23", "O -6.86 -0.70 11.25", "Al -7.67 0.99 11.78", "Al -8.55 4.29 12.15", "O -8.61 2.44 12.22", "O -2.45 2.03 12.32", "H -2.05 1.37 13.00", "O -0.89 0.44 13.59", "H -0.88 -0.06 14.42", "O -1.61 0.01 1.74 held", "H -1.49 0.60 1.00 held", "O -4.21 0.65 3.03 held", "H -4.60 1.31 2.36 held", "O -2.25 2.51 3.12 held", "Al -2.32 0.65 3.25 held", "Al -7.36 6.20 3.58 held", "O -8.17 7.89 4.07 held", "O -7.16 -1.36 4.11 held", "Al -9.69 7.05 4.81 held", "Al -6.36 8.23 4.88 held", "O -11.18 5.83 5.22 held", "O -6.55 6.30 5.23 held", "O -4.89 4.40 6.56", "O -9.49 3.97 6.58", "Al -6.40 3.18 6.92", "Al -7.26 6.56 6.95", "O -11.32 7.11 7.64", "O -3.70 0.09 7.66", "Al -5.33 5.14 8.36", "Al -6.20 8.53 8.39", "O -5.53 3.23 8.73", "O -7.71 7.30 8.75", "O -4.29 -1.36 10.07", "O -8.03 3.61 10.08", "Al -6.24 3.48 10.42", "Al -9.52 2.41 10.50", "O -6.11 1.80 11.22", "O -8.61 6.07 11.27", "Al -9.43 7.76 11.75", "Al -4.34 2.05 12.09", "O -4.42 0.18 12.22", "O -10.83 6.55 12.31", "H -10.44 5.86 12.96", "O -9.32 4.86 13.67", "O -9.98 4.52 1.74 held", "H -9.86 5.11 1.00 held", "O -5.96 7.42 3.03 held", "H -6.35 8.07 2.36 held", "O -10.62 7.02 3.12 held", "Al -10.69 5.16 3.25 held", "Al -3.17 3.94 3.58 held", "O -3.98 5.63 4.07 held", "O -8.92 5.40 4.11 held", "Al -5.50 4.80 4.81 held", "Al -8.79 3.72 4.88 held", "O -6.99 3.58 5.22 held", "O -8.98 1.79 5.23 held", "O -7.32 -0.11 6.56", "O -5.31 1.72 6.58", "Al -2.21 0.92 6.92", "Al -3.08 4.31 6.95", "O -7.14 4.85 7.64", "O -5.46 6.85 7.66", "Al -7.76 0.63 8.37", "Al -8.63 4.02 8.39", "O -1.35 0.97 8.73", "O -3.52 5.05 8.76", "O -6.05 5.40 10.08", "O -3.85 1.37 10.09", "Al -2.05 1.22 10.43", "Al -5.34 0.15 10.50", "O -1.92 -0.46 11.20", "O -4.43 3.82 11.25", "Al -5.24 5.50 11.77", "Al -6.10 8.80 12.08", "O -6.17 6.94 12.22", "O -6.64 4.30 12.35", "H -6.21 3.62 12.98", "O -5.04 2.66 13.61", "Si -9.20 5.31 15.26", "C -7.78 6.52 15.44", "C -8.97 3.87 16.44", "C -10.83 6.15 15.72", "C -10.97 6.49 17.21", "C -12.30 7.17 17.56", "C -12.44 7.51 19.04", "H -6.84 6.12 15.02", "H -8.02 7.45 14.89", "H -7.60 6.80 16.49", "H -8.24 3.13 16.09", "H -9.93 3.35 16.60", "H -8.63 4.24 17.42", "H -10.97 7.07 15.12", "H -11.65 5.46 15.43", "H -10.14 7.15 17.53", "H -10.87 5.57 17.82", "H -12.39 8.09 16.95", "H -13.13 6.51 17.24", "H -11.63 8.18 19.37", "H -12.39 6.60 19.66", "H -13.40 8.01 19.25", "Si -5.26 2.07 15.14", "C -3.84 0.92 15.60", "C -6.89 1.13 15.10", "C -5.24 3.57 16.29", "C -4.81 3.33 17.74", "C -5.76 2.42 18.53", "C -5.31 2.23 19.98", "H -3.77 0.10 14.87", "H -2.88 1.46 15.60", "H -3.98 0.47 16.60", "H -6.76 0.17 14.56", "H -7.66 1.72 14.56", "H -7.31 0.89 16.09", "H -4.53 4.26 15.80", "H -6.22 4.08 16.27", "H -4.72 4.29 18.28", "H -3.79 2.89 17.76", "H -6.78 2.85 18.51", "H -5.83 1.44 18.04", "H -5.25 3.19 20.51", "H -4.32 1.76 20.03", "H -6.01 1.58 20.54"]}, "run_times": ["rev-vdW-DF2 relaxation of a molecule in VASP, with the learned potential PET-MAD-S choosing the steps, 4 runs (31 atoms): 263 to 441 s each on 32 vCPUs (AMD EPYC, Intel Xeon).", "single points of a molecule in VASP, in rev-vdW-DF2, optB88-vdW, BEEF-vdW (31 atoms): 317 s on 32 vCPUs (AMD EPYC).", "single points of a molecule in VASP, in r²SCAN+rVV10 (31 atoms): 409 s on 32 vCPUs (AMD EPYC).", "rev-vdW-DF2 relaxation of a molecule in VASP, with the learned potential PET-MAD-S choosing the steps (10 atoms): 458 s on 8 vCPUs (AMD EPYC).", "single points of a molecule in VASP, in rev-vdW-DF2, optB88-vdW, BEEF-vdW (10 atoms): 708 s on 8 vCPUs (AMD EPYC).", "single points of a molecule in VASP, in r²SCAN+rVV10 (10 atoms): 599 s on 8 vCPUs (AMD EPYC).", "search over packings with the learned potential PET-MAD-S and D3 (150 atoms): 1,034 s on 32 vCPUs (AMD EPYC).", "rev-vdW-DF2 relaxation in VASP, with the learned potential PET-MAD-S choosing the steps, 12 runs (72 to 150 atoms): 216 to 1,392 s each on 32 vCPUs (AMD EPYC, Intel Xeon).", "single points in VASP, in rev-vdW-DF2, optB88-vdW, BEEF-vdW, 4 runs (72 to 150 atoms): 470 to 1,038 s each on 32 vCPUs (AMD EPYC, Intel Xeon).", "single points in VASP, in r²SCAN+rVV10, 4 runs (72 to 150 atoms): 506 to 2,047 s each on 32 vCPUs (AMD EPYC).", "single points in VASP, in rev-vdW-DF2, with spin, 2 runs (93 to 150 atoms): 566 to 1,313 s each on 32 vCPUs (AMD EPYC, Intel Xeon).", "search over packings with the learned potential PET-MAD-S and D3 (93 atoms): 498 s on 16 vCPUs (AMD EPYC)."]}